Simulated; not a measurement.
{"property": "how strain changes a point defect's energies", "host": "monoclinic ZrO2", "formula": "ZrO2", "defect": "Ta on a site of Zr paired with a vacancy of Zr", "symbol": "Ta_Zr–v_Zr", "method": "Plane-wave PAW DFT, in a supercell of 144 sites with one k-point away from Γ, Gaussian smearing of 0.01 eV and no symmetry, at 0 K and without vibrations, dispersion or spin–orbit coupling. Each charge starts from its own lowest site, structure and spin, which a search of many sites, rebonded shapes and random moves had found in r²SCAN and HSE06, without strain and with an older build. HSE06 relaxed the atoms to 0.005 eV/Å without strain, and to 0.01 at each strain of the series. DD-r²SCAN and r²SCAN each moved the atoms again, without strain. Each method has its own lattice and elastic constants, and its cutoff's middle is 510 eV in HSE06, 570 eV in DD-r²SCAN and 570 eV in r²SCAN. DD-r²SCAN is a dielectric-dependent global hybrid on r²SCAN, whose 20.6% of exact exchange is the inverse of r²SCAN's optical permittivity. Each relaxed cell was searched for lower electronic states. A strained one starts from the unstrained structure and magnetic order, so another form may come lower under strain. Dipoles come from the stress less the perfect supercell's, averaged over the defect's own symmetry. Charged formation energies have Kumagai and Oba's correction, with r²SCAN's static permittivity and its slope in the strain. Their dipoles take the band edge's own slope, in place of the program's estimated offset.", "known_error": "Against measurements, and as a share of their mean size, HSE06 missed the volumes of 12 dopants in Si, Ge, GaAs and diamond by 20% on average, the pressure shifts of 16 levels in Si, Ge, GaAs and InP by 19%, and the traceless dipoles of 6 defects in Si and diamond by 26%, with every clear sign right. Most of those levels' shifts are largely the band's own. No other host was checked, and so no oxide or nitride.", "definitions": "Strain and stress are positive in tension. The conventional cell's a lies along x and its b in the plane of x and y, and tensors are listed as xx, yy, zz, yz, xz and xy. The elastic dipole is minus the formation energy's slope in the strain, with the atoms' chemical potentials fixed. The relaxation volume is that energy's slope in the pressure, where 1 Å³ is 6.24 meV/GPa. It's the crystal's change of volume at a fixed number of sites. An atom's listed neighbours are only its nearest, and may leave out bonds that are over about a tenth longer. So these volumes and the series leave out the new site that a vacancy's atom may take elsewhere, which its formation volume and enthalpy would include. A charged defect's values depend on where its electrons go, and have the Fermi level tied to the valence band's top unless they name the conduction band. Where a strain splits either edge, dipoles and slopes take its mean, while the series takes the highest valence state and the lowest conduction one. Under biaxial strain the crystal is a film on the named plane with a free face, and under uniaxial stress a bar along the named direction with free sides, both by linear elasticity. The values hold only for the printed form and its copies under the host's symmetry. Any form on an unlike site or along an unlike bond wasn't strained, though it can lie close in energy and have slopes of the other sign.", "notes": ["By the search it can also take the charge 0 and +1, at which it wasn't strained."], "host_crystal": {"space_group": "P2_1/c", "a_b_c_Å": {"HSE06": [5.15, 5.197, 5.323], "DD-r²SCAN": [5.135, 5.199, 5.305], "r²SCAN": [5.153, 5.225, 5.33]}, "β_in_HSE06_degrees": 99.6, "volume_per_atom_Å3": {"HSE06": 11.71, "DD-r²SCAN": 11.65, "r²SCAN": 11.8}, "bulk_modulus_GPa": {"HSE06": 203, "DD-r²SCAN": 185, "r²SCAN": 176}, "elastic_constants_in_HSE06_GPa": {"C11": 344, "C12": 177, "C13": 107, "C15": 45, "C22": 393, "C23": 170, "C25": -6, "C33": 293, "C35": 1, "C44": 87, "C46": -10, "C55": 92, "C66": 130}, "band_gap_eV": {"HSE06": 5.3, "DD-r²SCAN": 6.02, "r²SCAN": 4.15}, "gap_under_pressure_meV_per_GPa": {"HSE06": -3.6, "DD-r²SCAN": 1.9, "r²SCAN": 0.8}, "dipole_to_add_per_unit_charge_for_the_conduction_band_in_HSE06_eV": [0.1, 3.7, -3.5, 0.0, -2.1, 0.0]}, "states": [{"charge": -3, "net_spin_μB": 0, "structure_in_HSE06": {"point_group_within_0.1_Å": "1", "in_words": "One Ta has 3 O at 1.83 to 1.96 Å and 4 O at 2.23 to 2.34 Å, and lies 0.18 Å from a site of Zr, which in the perfect crystal has 7 neighbours at a mean 2.15 Å. A site of Zr, which in the perfect crystal has 7 neighbours at a mean 2.15 Å, is empty, with 2 O at 2.15 to 2.20 Å and 5 O at 2.37 to 2.51 Å from its middle.", "nearest_atoms_Å": ["Ta 1.16 -0.22 1.05", "O -0.28 0.90 1.09", "O 0.70 -0.88 -0.65", "O 0.12 -1.68 1.85", "O 0.03 1.86 -1.78", "O 2.39 1.30 -0.04", "O 1.99 1.23 2.53", "O 2.97 -1.31 0.21", "O 2.39 -1.24 2.76", "O -1.92 -1.38 -2.62", "O -2.88 1.45 0.10", "O -2.40 -1.46 0.23", "O -2.45 1.40 -2.84"]}, "Bader_charges_and_volumes_in_HSE06": "Ta +3.04 e and 9.3 Å³; the perfect host's O -1.36 e and 12.7 Å³; the perfect host's Zr +2.73 e and 9.8 Å³", "elastic_dipole_eV": {"HSE06": [11.9, 1.0, -5.3, 0.1, -1.0, 0.1], "DD-r²SCAN": [13.0, -0.3, -2.1, 0.2, -1.4, -0.1], "r²SCAN": [12.0, -0.8, -2.5, 0.1, -1.1, -0.1]}, "relaxation_volume_Å3": {"HSE06": 2.1, "DD-r²SCAN": 4.2, "r²SCAN": 3.7}, "relaxation_volume_with_the_Fermi_level_at_the_conduction_band_Å3": {"HSE06": 3.8, "DD-r²SCAN": 3.3, "r²SCAN": 3.3}, "slopes_of_the_formation_energy": {"meV_per_%_of_biaxial_strain": {"(0 0 1)": {"HSE06": -184, "DD-r²SCAN": -152, "r²SCAN": -140}}, "meV_per_%_of_strain_under_uniaxial_stress": {"[1 0 0]": {"HSE06": -128, "DD-r²SCAN": -140, "r²SCAN": -131}}}}], "agreement_of_the_methods": "Each of the defect's volumes and slopes has 3 methods. Of the 4 that aren't close to zero, they agree on every sign, and their range is a median 19% of the largest size.", "series_in_HSE06": {"hydrostatic_pressure": {"volume_change_%": [-1.5, 0.0, 1.5], "pressure_GPa": [2.91, 0.0, -3.05], "band_gap_eV": [5.294, 5.296, 5.311], "charge_-3": {"change_in_formation_energy_meV": [58, 0, -32], "mean_distance_from_Ta_to_its_3_nearest_O_Å": [1.886, 1.886, 1.887], "mean_distance_from_an_empty_site_of_Zr_to_its_neighbours_Å": [2.335, 2.356, 2.379]}}, "biaxial_strain_on_(0 0 1)": {"strain_%": [-2.0, -1.0, 0.0, 1.0, 2.0], "stress_GPa": [-8.19, -4.09, 0.0, 3.97, 7.74], "volume_change_per_unit_strain": 1.05, "band_gap_eV": [5.553, 5.396, 5.296, 5.226, 5.17], "rise_of_the_valence_top_beyond_its_mean_slope_meV": [-42, -12, 0, -10, -36], "charge_-3": {"change_in_formation_energy_meV": [368, 189, 0, -177, -350], "mean_distance_from_Ta_to_its_3_nearest_O_Å": [1.876, 1.882, 1.886, 1.89, 1.893], "mean_distance_from_an_empty_site_of_Zr_to_its_neighbours_Å": [2.312, 2.335, 2.356, 2.377, 2.398]}}, "uniaxial_stress_along_[1 0 0]": {"strain_%": [-1.0, 0.0, 1.0], "stress_GPa": [-2.3, 0.0, 2.43], "volume_change_per_unit_strain": 0.47, "band_gap_eV": [5.296, 5.296, 5.285], "charge_-3": {"change_in_formation_energy_meV": [126, 0, -132], "mean_distance_from_Ta_to_its_3_nearest_O_Å": [1.887, 1.886, 1.886], "mean_distance_from_an_empty_site_of_Zr_to_its_neighbours_Å": [2.351, 2.356, 2.362]}}}, "run_times": ["HSE06 relaxation and search for lower states of the perfect supercell, in the DFT code (144 atoms): 37 s on one H200.", "HSE06 relaxation and search for lower states, in the DFT code (143 atoms): 48 s on one H100.", "HSE06 relaxations and searches for lower states under strain of the perfect supercell, in the DFT code, 2 runs (144 atoms): 54 to 107 s each on one H100.", "HSE06 relaxations and searches for lower states under strain of the perfect supercell, in the DFT code (144 atoms): 51 s on one H200.", "HSE06 relaxations and searches for lower states under strain, in the DFT code (143 atoms): 233 s on one H100.", "DD-r²SCAN relaxation and search for lower states of the perfect supercell, in the DFT code (144 atoms): 49 s on one H200.", "DD-r²SCAN relaxation and search for lower states, in the DFT code (143 atoms): 46 s on one H100.", "r²SCAN relaxation and search for lower states of the perfect supercell, in the DFT code (144 atoms): 147 s on 8 vCPUs (AMD EPYC).", "r²SCAN relaxation and search for lower states, in the DFT code (143 atoms): 262 s on 8 vCPUs (AMD EPYC 9755)."]}